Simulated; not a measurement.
{"material": "F-43m AlAs(100) on I-4 ZnIn₂Te₄(100)", "family": "junctions of semiconductors and insulators", "design": {"substrate": "ZnIn2Te4", "film": "AlAs", "fit": 1}, "method": "One abrupt interface between two stoichiometric slabs in vacuum, at 0 K, with the film strained to the substrate. Indices are on the axes of each space group's standard setting. Each crystal was relaxed beforehand in r²SCAN+rVV10 in VASP. The learned potential PET-MAD ranked its faces and endings, and with D3 chose the arrangement, and but for magnetic metals and some other magnets set the film's thinning and inner displacements and each slab's far face, which DFT holds as they are. r²SCAN+rVV10 in our DFT code (PAW, 480 eV, dipole correction) relaxed up to 6 Å on each side of the interface, and the same atoms of each slab alone, for up to three pairs of endings. The values are those of the pair with the highest work of separation less the cost of its two cuts, which is the potential's less what the bare slabs gain in DFT. Band edges are those of the unstrained bulk crystals in HSE06, plus any spin–orbit shift from r²SCAN in VASP, lined up by the atoms' potentials in each slab's middle, and followed to the interface along any field there.", "check_against_measurements": {"summary": "The valence offsets were compared with published measurements on 103 pairs, whatever face was measured, and the conduction offsets on 40, many of them derived from measured gaps. They were 0.91 and 0.93 eV off (root mean square). Half of the valence offsets were within 0.38 eV, but 19 missed by over 1 eV, and the worst by 3.9 eV. Sorted afterwards, those with a face that is said to be made neutral by a partly filled plane, or with a warning of a field, did no better than predicting no change, and those with a gap of over 6 eV were about 1.2 eV off. The work and the dipole are unchecked. About a fifth of the library was added after this comparison: most of its magnets, ordered alloys and semimetals, every crystal of over 24 atoms, and those with Pr, Nd or a noble gas.", "properties": {"valence offset": {"bar": "missed, with a mean error in a change of 0.92 eV, against a bar of 0.35 and 1.76 for predicting no change", "least_change_taken_as_resolved": "0.95 eV"}, "conduction offset": {"bar": "missed, with a mean error in a change of 0.70 eV, against a bar of 0.35 and 1.42 for predicting no change", "least_change_taken_as_resolved": "0.95 eV"}}}, "known_limit": "Our DFT code often warns that a k-mesh, which is shifted off Γ, lacks the crystal's symmetry. For 107 bulk crystals with that warning, the HSE06 gaps were within 0.1 eV of VASP's. Its effect on the slabs is untested.", "warnings": ["Nothing tests how far the two crystals would react in time, or whether this interface could be grown. Other faces, endings or oxygen contents can give very different values."], "caution": "Some of these results are doubtful; see the notes after them.", "substrate": {"formula": "ZnIn2Te4", "space_group": "I-4", "lattice_lengths_A": [6.153, 6.153, 12.383], "face": "(100)", "cells_in_the_ending": 1, "outer_planes_before_relaxing": "Te₂, ZnIn₂ at 1.8 Å (the cut goes through a plane of Te₃, and leaves it partly filled, with Te₂)", "on_the_relaxed_bare_face": "each element's outermost atom lies at a depth of 0.0 Å for Te, 1.5 Å for In and 2.2 Å for Zn", "hse06_gap_eV": 1.45, "r2scan_rvv10_gap_without_spin_orbit_coupling_eV": 1.36, "spin_orbit_coupling_included": true, "bare_ionisation_energy_eV": 5.77, "bare_electron_affinity_eV": 4.32}, "film": {"formula": "AlAs", "space_group": "F-43m", "lattice_lengths_A": [5.667, 5.667, 5.667], "face": "(100)", "cells_in_the_ending": 2, "outer_planes_before_relaxing": "As, Al₂ at 1.4 Å, As₂ at 2.8 Å", "on_the_relaxed_bare_face": "each element's outermost atom lies at a depth of 0.0 Å for As and 1.8 Å for Al", "note": "The lattice lengths are the unstrained crystal's, and the bare levels the strained film's.", "hse06_gap_eV": 1.98, "r2scan_rvv10_gap_without_spin_orbit_coupling_eV": 1.76, "spin_orbit_coupling_included": true, "bare_ionisation_energy_eV": 6.62, "bare_electron_affinity_eV": 4.64}, "fit": "10 cells of AlAs(100) on 2 of ZnIn₂Te₄(100), with [02-1] along [010], in 152.4 Å² and 252 atoms; the film is strained by −2.3% and −2.9% in the plane and +2.5% along its normal", "values": {"valence_offset_eV": -0.21, "conduction_offset_eV": 0.33, "work_of_separation_J_per_m2": 1.4, "shortest_distance_across_A": 2.4, "interface_dipole_eV": 0.65, "alignment": "straddling (type I), with the lower conduction edge in ZnIn₂Te₄ and the higher valence edge in ZnIn₂Te₄"}, "standard_errors": {}, "definitions": {"valence_offset_eV": "The film's valence edge less the substrate's.", "conduction_offset_eV": "The film's conduction edge less the substrate's.", "work_of_separation_J_per_m2": "The energy to part the interface into two relaxed slabs, with the film still strained.", "shortest_distance_across_A": "The shortest distance between an atom of the substrate and one of the film.", "interface_dipole_eV": "How far joining raises the film's levels against the substrate's, from where a common vacuum level puts them."}, "search": ["the learned potential PET-MAD, with D3's dispersion, relaxed 32 placings of 2 pairs of endings, and has a work of separation of 1.26 J/m² for this one", "ZnIn₂Te₄ ends, before relaxing and in one cell of its face, in Te₂, ZnIn₂ at 1.8 Å (the cut goes through a plane of Te₃, and leaves it partly filled, with Te₂)", "AlAs(100) is made neutral by a partly filled outer plane, and ends, before relaxing and in 2 cells of its face, in As, Al₂ at 1.4 Å, As₂ at 2.8 Å"], "other_endings": ["in the same DFT with AlAs ending in Al, As₂ at 1.4 Å, Al₂ at 2.8 Å, which ranks 0.72 J/m² behind: valence offset +0.38 eV, conduction offset +0.91 eV, dipole +0.12 eV and work of separation 0.38 J/m², with a bare ionisation energy of 5.50 eV for AlAs and Al–Te nearest across (its joined cell's furthest atom, of Al, moved 2.24 Å; less sure, for a rearranged joined cell and a rearranged bare slab)"], "bonding": "shortest distance across 2.40 Å (As–Zn, the film's atom first); contacts within 1.17 times their covalent radii and 0.7 Å of both atoms' shortest: As–Zn 1.3 per nm² at 2.40–2.44 Å, As–In 2.6 per nm² at 2.53–2.74 Å, Al–Te 5.2 per nm² at 2.61–2.76 Å, As–Te 0.7 per nm² at 2.74 Å", "structure": {"cell_A": [[12.306, 0.0, 0.0], [0.0, 12.383, 0.0], [0.0, 0.0, 60.48]], "symbols": "Te Te Zn In In Te Te Te Te Zn In In Te Te Te Te Zn In In Te Te Te Te Zn In In Te Te Te Te Zn In In Te Te Te Te Zn In In Te Te Te Te Zn In In Te Te Te Te Zn In In Te Te Te Te Zn In In Te Te Te Te Zn In In Te Te Te Te Zn In In Te Te Te Te Zn In In Te Te Te Te Zn In In Te Te Te Te Zn In In Te Te Te Te Zn In In Te Te Te Te Zn In In Te Te As Al Al As As Al Al As As Al Al As As Al Al As As Al Al As As Al Al As As Al Al As As Al Al As As Al Al As As Al Al As As Al Al As As Al Al As As Al Al As As Al Al As As Al Al As As Al Al As As Al Al As As Al Al As As Al Al As As Al Al As As Al Al As As Al Al As As Al Al As As Al Al As As Al Al As As Al Al As As Al Al As As Al Al As As Al Al As As Al Al As As Al Al As As Al Al As As Al Al As As Al Al As As Al Al As", "substrate_atoms": 112, "positions_from_the_learned_potential_A": [[4.68, 10.9, 7.29], [1.63, 7.57, 7.36], [2.68, 6.66, 9.45], [3.5, 11.87, 9.5], [6.19, 9.18, 8.86], [1.45, 4.57, 10.44], [4.84, 1.67, 10.57], [4.49, 7.92, 10.8], [1.48, 10.67, 10.89], [6.15, 0.03, 12.23], [6.14, 6.19, 12.23], [3.06, 3.11, 12.23], [4.52, 10.75, 13.53], [1.77, 7.83, 13.67], [1.31, 1.64, 13.85], [4.71, 4.55, 13.99], [3.08, 6.19, 15.3], [3.08, 12.38, 15.3], [6.15, 9.29, 15.3], [1.45, 4.55, 16.61], [4.84, 1.64, 16.75], [4.39, 7.83, 16.93], [1.63, 10.75, 17.06], [6.15, 12.38, 18.37], [6.15, 6.19, 18.37], [3.08, 3.1, 18.37], [4.52, 10.75, 19.69], [1.77, 7.83, 19.82], [1.31, 1.64, 20.0], [4.71, 4.55, 20.14], [3.08, 6.19, 21.45], [3.08, 12.38, 21.45], [6.15, 9.29, 21.45], [1.45, 4.55, 22.76], [4.84, 1.64, 22.9], [4.39, 7.83, 23.08], [1.63, 10.75, 23.22], [6.15, 12.38, 24.53], [6.15, 6.19, 24.53], [3.08, 3.1, 24.53], [4.52, 10.75, 25.84], [1.77, 7.83, 25.98], [1.31, 1.64, 26.16], [4.71, 4.55, 26.29], [3.21, 6.28, 27.66], [2.99, 12.32, 27.64], [6.12, 9.25, 27.47], [2.1, 4.27, 29.05], [5.12, 1.05, 29.13], [4.4, 8.09, 29.23], [1.25, 11.01, 29.52], [11.7, 0.24, 30.53], [0.29, 5.76, 30.56], [3.94, 2.9, 30.84], [1.9, 1.84, 32.45], [4.53, 6.62, 32.52], [10.83, 10.9, 7.29], [7.78, 7.57, 7.36], [8.83, 6.66, 9.45], [9.65, 11.87, 9.5], [0.04, 9.18, 8.86], [7.6, 4.57, 10.44], [11.0, 1.67, 10.57], [10.64, 7.92, 10.8], [7.64, 10.67, 10.89], [0.0, 0.03, 12.23], [12.29, 6.19, 12.23], [9.21, 3.11, 12.23], [10.68, 10.75, 13.53], [7.92, 7.83, 13.67], [7.46, 1.64, 13.85], [10.86, 4.55, 13.99], [9.23, 6.19, 15.3], [9.23, 12.38, 15.3], [12.31, 9.29, 15.3], [7.6, 4.55, 16.61], [11.0, 1.64, 16.75], [10.54, 7.83, 16.93], [7.78, 10.75, 17.06], [12.31, 12.38, 18.37], [12.31, 6.19, 18.37], [9.23, 3.1, 18.37], [10.68, 10.75, 19.69], [7.92, 7.83, 19.82], [7.46, 1.64, 20.0], [10.86, 4.55, 20.14], [9.23, 6.19, 21.45], [9.23, 12.38, 21.45], [12.31, 9.29, 21.45], [7.6, 4.55, 22.76], [11.0, 1.64, 22.9], [10.54, 7.83, 23.08], [7.78, 10.75, 23.22], [12.31, 12.38, 24.53], [12.31, 6.19, 24.53], [9.23, 3.1, 24.53], [10.68, 10.75, 25.84], [7.92, 7.83, 25.98], [7.46, 1.64, 26.16], [10.86, 4.55, 26.29], [9.27, 6.21, 27.6], [9.1, 12.28, 27.59], [0.0, 9.28, 27.63], [7.29, 5.15, 29.04], [10.26, 1.92, 29.19], [10.82, 7.57, 29.32], [7.8, 10.42, 29.32], [5.67, 11.41, 30.81], [6.79, 7.24, 30.94], [8.23, 3.27, 30.83], [8.08, 11.92, 32.58], [10.29, 4.29, 32.45], [4.94, 0.63, 53.19], [6.33, 1.08, 51.38], [3.56, 0.15, 51.38], [2.49, 1.85, 50.01], [3.72, 10.52, 50.02], [4.33, 2.49, 48.55], [5.57, 11.12, 48.55], [4.94, 0.61, 47.11], [1.25, 11.76, 47.11], [4.33, 8.66, 45.65], [3.1, 12.38, 45.65], [2.48, 1.85, 44.2], [3.71, 10.52, 44.2], [4.33, 2.47, 42.74], [5.56, 11.14, 42.74], [4.94, 0.61, 41.3], [1.25, 11.76, 41.3], [4.33, 8.66, 39.84], [3.1, 12.38, 39.84], [2.48, 1.84, 38.4], [3.75, 10.54, 38.41], [1.9, 9.95, 36.96], [0.68, 1.19, 36.9], [4.92, 0.63, 35.47], [1.29, 11.73, 35.41], [4.32, 8.88, 33.95], [3.18, 12.29, 33.91], [3.94, 10.63, 32.3], [7.41, 5.58, 53.19], [8.79, 6.03, 51.38], [6.02, 5.1, 51.38], [4.95, 6.8, 50.01], [6.18, 3.09, 50.02], [6.79, 7.44, 48.55], [8.03, 3.69, 48.55], [7.41, 5.57, 47.11], [3.71, 4.33, 47.11], [6.79, 1.23, 45.65], [5.56, 4.95, 45.65], [4.94, 6.8, 44.2], [6.17, 3.09, 44.2], [6.79, 7.42, 42.74], [8.02, 3.71, 42.74], [7.41, 5.57, 41.3], [3.71, 4.33, 41.3], [6.79, 1.23, 39.84], [5.56, 4.95, 39.84], [4.93, 6.8, 38.38], [6.17, 3.09, 38.39], [4.31, 2.47, 36.95], [3.09, 6.24, 36.87], [7.45, 5.56, 35.47], [3.67, 4.3, 35.47], [6.79, 1.3, 34.09], [5.59, 4.86, 34.09], [6.12, 3.05, 32.47], [0.02, 3.1, 53.19], [1.41, 3.55, 51.38], [10.95, 2.63, 51.38], [9.87, 4.33, 50.01], [11.1, 0.61, 50.02], [11.71, 4.97, 48.55], [0.64, 1.21, 48.55], [0.02, 3.09, 47.11], [8.64, 1.85, 47.11], [11.71, 11.14, 45.65], [10.48, 2.47, 45.65], [9.87, 4.33, 44.2], [11.1, 0.61, 44.2], [11.71, 4.95, 42.74], [0.64, 1.23, 42.74], [0.02, 3.09, 41.3], [8.64, 1.85, 41.3], [11.71, 11.14, 39.84], [10.48, 2.47, 39.84], [9.87, 4.34, 38.42], [11.12, 0.62, 38.37], [9.26, 12.36, 36.95], [8.04, 3.74, 36.98], [0.01, 3.08, 35.53], [8.64, 1.9, 35.53], [11.82, 10.52, 34.17], [10.57, 2.2, 34.09], [10.82, 0.03, 32.8], [2.48, 8.06, 53.19], [3.87, 8.51, 51.38], [1.1, 7.58, 51.38], [0.02, 9.28, 50.01], [1.26, 5.57, 50.02], [1.87, 9.92, 48.55], [3.11, 6.17, 48.55], [2.48, 8.04, 47.11], [11.1, 6.8, 47.11], [1.87, 3.71, 45.65], [0.64, 7.42, 45.65], [0.02, 9.28, 44.2], [1.25, 5.57, 44.2], [1.87, 9.9, 42.74], [3.1, 6.18, 42.74], [2.48, 8.04, 41.3], [11.1, 6.8, 41.3], [1.87, 3.71, 39.84], [0.64, 7.42, 39.84], [0.05, 9.29, 38.41], [1.27, 5.57, 38.37], [11.69, 4.96, 36.95], [10.46, 8.6, 37.07], [2.51, 8.17, 35.48], [11.06, 6.83, 35.54], [1.7, 4.0, 34.05], [0.42, 8.0, 34.16], [1.33, 6.14, 32.84], [9.87, 10.53, 53.19], [11.25, 10.98, 51.38], [8.48, 10.06, 51.38], [7.41, 11.76, 50.01], [8.64, 8.04, 50.02], [9.25, 0.01, 48.55], [10.49, 8.64, 48.55], [9.87, 10.52, 47.11], [6.17, 9.28, 47.11], [9.25, 6.18, 45.65], [8.02, 9.9, 45.65], [7.41, 11.76, 44.2], [8.64, 8.04, 44.2], [9.25, 12.38, 42.74], [10.48, 8.66, 42.74], [9.87, 10.52, 41.3], [6.17, 9.28, 41.3], [9.25, 6.18, 39.84], [8.02, 9.9, 39.84], [7.41, 11.76, 38.39], [8.58, 8.01, 38.44], [6.77, 7.42, 36.92], [5.58, 11.14, 36.91], [9.87, 10.42, 35.63], [6.19, 9.28, 35.46], [9.25, 6.31, 34.0], [8.15, 9.67, 34.08], [8.89, 8.09, 32.38]], "relaxed_positions_A": [[4.68, 10.9, 7.29], [1.63, 7.57, 7.36], [2.68, 6.66, 9.45], [3.5, 11.87, 9.5], [6.19, 9.18, 8.86], [1.45, 4.57, 10.44], [4.84, 1.67, 10.57], [4.49, 7.92, 10.8], [1.48, 10.67, 10.89], [6.15, 0.03, 12.23], [6.14, 6.19, 12.23], [3.06, 3.11, 12.23], [4.52, 10.75, 13.53], [1.77, 7.83, 13.67], [1.31, 1.64, 13.85], [4.71, 4.55, 13.99], [3.08, 6.19, 15.3], [3.08, 12.38, 15.3], [6.15, 9.29, 15.3], [1.45, 4.55, 16.61], [4.84, 1.64, 16.75], [4.39, 7.83, 16.93], [1.63, 10.75, 17.06], [6.15, 12.38, 18.37], [6.15, 6.19, 18.37], [3.08, 3.1, 18.37], [4.52, 10.75, 19.69], [1.77, 7.83, 19.82], [1.31, 1.64, 20.0], [4.71, 4.55, 20.14], [3.08, 6.19, 21.45], [3.08, 12.38, 21.45], [6.15, 9.29, 21.45], [1.45, 4.55, 22.76], [4.84, 1.64, 22.9], [4.39, 7.83, 23.08], [1.63, 10.75, 23.22], [6.15, 12.38, 24.53], [6.15, 6.19, 24.53], [3.08, 3.1, 24.53], [4.52, 10.75, 25.84], [1.77, 7.83, 25.98], [1.31, 1.64, 26.16], [4.71, 4.55, 26.29], [3.12, 6.22, 27.66], [3.0, 12.31, 27.64], [5.96, 9.07, 27.5], [2.02, 4.19, 29.05], [5.1, 1.07, 29.15], [4.09, 8.08, 29.19], [1.23, 11.05, 29.54], [11.69, 0.31, 30.53], [0.3, 5.77, 30.63], [3.93, 2.94, 30.84], [1.93, 1.85, 32.48], [4.85, 6.75, 32.38], [10.83, 10.9, 7.29], [7.78, 7.57, 7.36], [8.83, 6.66, 9.45], [9.65, 11.87, 9.5], [0.04, 9.18, 8.86], [7.6, 4.57, 10.44], [11.0, 1.67, 10.57], [10.64, 7.92, 10.8], [7.64, 10.67, 10.89], [0.0, 0.03, 12.23], [12.29, 6.19, 12.23], [9.21, 3.11, 12.23], [10.68, 10.75, 13.53], [7.92, 7.83, 13.67], [7.46, 1.64, 13.85], [10.86, 4.55, 13.99], [9.23, 6.19, 15.3], [9.23, 12.38, 15.3], [12.31, 9.29, 15.3], [7.6, 4.55, 16.61], [11.0, 1.64, 16.75], [10.54, 7.83, 16.93], [7.78, 10.75, 17.06], [12.31, 12.38, 18.37], [12.31, 6.19, 18.37], [9.23, 3.1, 18.37], [10.68, 10.75, 19.69], [7.92, 7.83, 19.82], [7.46, 1.64, 20.0], [10.86, 4.55, 20.14], [9.23, 6.19, 21.45], [9.23, 12.38, 21.45], [12.31, 9.29, 21.45], [7.6, 4.55, 22.76], [11.0, 1.64, 22.9], [10.54, 7.83, 23.08], [7.78, 10.75, 23.22], [12.31, 12.38, 24.53], [12.31, 6.19, 24.53], [9.23, 3.1, 24.53], [10.68, 10.75, 25.84], [7.92, 7.83, 25.98], [7.46, 1.64, 26.16], [10.86, 4.55, 26.29], [9.27, 6.2, 27.6], [9.04, 12.21, 27.63], [0.03, 9.3, 27.63], [7.29, 5.33, 29.13], [10.17, 1.92, 29.17], [10.85, 7.56, 29.29], [7.64, 10.3, 29.36], [5.55, 11.38, 30.79], [7.31, 7.38, 31.14], [8.19, 3.31, 30.83], [8.24, 11.95, 32.54], [10.3, 4.31, 32.43], [5.03, 0.66, 53.21], [6.42, 1.11, 51.39], [3.65, 0.18, 51.4], [2.57, 1.88, 50.03], [3.8, 10.55, 50.03], [4.41, 2.52, 48.56], [5.65, 11.15, 48.56], [5.03, 0.64, 47.12], [1.34, 11.79, 47.12], [4.41, 8.69, 45.66], [3.18, 12.41, 45.66], [2.57, 1.88, 44.22], [3.8, 10.55, 44.22], [4.41, 2.5, 42.76], [5.64, 11.17, 42.76], [5.03, 0.64, 41.31], [1.34, 11.79, 41.31], [4.41, 8.69, 39.85], [3.18, 12.41, 39.85], [2.57, 1.87, 38.4], [3.83, 10.57, 38.42], [2.0, 9.96, 36.97], [0.75, 1.23, 36.91], [4.99, 0.64, 35.46], [1.35, 11.76, 35.44], [4.4, 8.89, 33.94], [3.21, 12.31, 33.94], [3.86, 10.63, 32.32], [7.49, 5.61, 53.21], [8.88, 6.06, 51.39], [6.11, 5.13, 51.4], [5.03, 6.83, 50.03], [6.26, 3.12, 50.03], [6.87, 7.47, 48.56], [8.11, 3.72, 48.56], [7.49, 5.6, 47.12], [3.8, 4.36, 47.12], [6.87, 1.26, 45.66], [5.64, 4.98, 45.66], [5.03, 6.84, 44.22], [6.26, 3.12, 44.22], [6.87, 7.45, 42.76], [8.1, 3.74, 42.76], [7.49, 5.6, 41.31], [3.8, 4.36, 41.31], [6.87, 1.26, 39.85], [5.64, 4.98, 39.85], [5.01, 6.83, 38.38], [6.24, 3.12, 38.39], [4.39, 2.51, 36.92], [3.18, 6.26, 36.88], [7.53, 5.59, 35.46], [3.75, 4.34, 35.43], [6.87, 1.29, 34.07], [5.67, 4.93, 34.05], [6.12, 3.05, 32.48], [0.11, 3.14, 53.21], [1.49, 3.58, 51.39], [11.03, 2.66, 51.4], [9.95, 4.36, 50.03], [11.19, 0.64, 50.03], [11.79, 5.0, 48.56], [0.73, 1.24, 48.56], [0.11, 3.12, 47.12], [8.72, 1.88, 47.12], [11.8, 11.17, 45.66], [10.57, 2.5, 45.66], [9.95, 4.36, 44.22], [11.18, 0.64, 44.22], [11.8, 4.98, 42.76], [0.72, 1.26, 42.76], [0.11, 3.12, 41.31], [8.72, 1.88, 41.31], [11.8, 11.17, 39.85], [10.57, 2.5, 39.85], [9.94, 4.36, 38.44], [11.2, 0.65, 38.39], [9.34, 12.41, 36.97], [8.11, 3.77, 36.97], [0.09, 3.12, 35.53], [8.71, 1.92, 35.53], [11.92, 10.51, 34.16], [10.64, 2.24, 34.1], [10.92, 0.08, 32.83], [2.57, 8.09, 53.21], [3.95, 8.54, 51.39], [1.18, 7.61, 51.4], [0.11, 9.31, 50.03], [1.34, 5.6, 50.03], [1.95, 9.95, 48.56], [3.19, 6.2, 48.56], [2.57, 8.07, 47.12], [11.18, 6.84, 47.12], [1.95, 3.74, 45.66], [0.72, 7.45, 45.66], [0.11, 9.31, 44.22], [1.34, 5.6, 44.22], [1.95, 9.93, 42.76], [3.18, 6.22, 42.76], [2.57, 8.07, 41.31], [11.18, 6.84, 41.31], [1.95, 3.74, 39.85], [0.72, 7.45, 39.85], [0.14, 9.32, 38.43], [1.36, 5.6, 38.39], [11.78, 4.97, 36.99], [10.54, 8.63, 37.09], [2.6, 8.17, 35.47], [11.21, 6.85, 35.6], [1.75, 4.08, 34.01], [0.52, 7.99, 34.13], [1.56, 6.21, 32.78], [9.95, 10.57, 53.21], [11.34, 11.01, 51.39], [8.57, 10.09, 51.4], [7.49, 11.79, 50.03], [8.73, 8.07, 50.03], [9.33, 0.04, 48.56], [10.57, 8.67, 48.56], [9.95, 10.55, 47.12], [6.26, 9.31, 47.12], [9.34, 6.22, 45.66], [8.1, 9.93, 45.66], [7.49, 11.79, 44.22], [8.72, 8.07, 44.22], [9.34, 12.41, 42.76], [10.57, 8.69, 42.76], [9.95, 10.55, 41.31], [6.26, 9.31, 41.31], [9.34, 6.22, 39.85], [8.1, 9.93, 39.85], [7.48, 11.79, 38.4], [8.65, 8.04, 38.45], [6.85, 7.45, 36.91], [5.66, 11.16, 36.91], [9.99, 10.48, 35.67], [6.28, 9.32, 35.43], [9.4, 6.34, 34.08], [8.29, 9.73, 34.13], [9.33, 8.21, 32.54]], "largest_force_eV_per_A": 0.031}, "notes_on_the_results": {"warnings": ["ZnIn₂Te₄'s bare levels, and so the dipole, are those of its partly filled plane, and may be far from a real surface's. So may the line-up, where the crystals hardly bond.", "Alone, the slab of AlAs has states deep in its gap, as a face that isn't fully reconstructed does. Its bare levels, the dipole and the work may therefore be far from a real surface's, and so may the line-up where the crystals hardly bond.", "The joined cell has rearranged, moving an atom of Te in ZnIn₂Te₄ by 2.2 Å, and another search could end elsewhere.", "The crystals have begun to react or mix, and the values include that. These atoms have lost at least half of their shortest bonds to their own crystal, and are bonded to the other: 1 Te of ZnIn₂Te₄ (from Zn to Al) and 2 Te of ZnIn₂Te₄ (from In to Al)."]}, "run_times": ["structure search with the learned potential PET-MAD and D3 (252 atoms): 728 s on 16 vCPUs (AMD EPYC).", "r²SCAN+rVV10 potentials and edges of a bulk crystal in our DFT code, 2 runs (2 to 7 atoms): 4 to 10 s each on 16 vCPUs (AMD EPYC).", "HSE06 band edges of a bulk crystal in our DFT code, 2 runs (2 to 7 atoms): 6 to 14 s each on 16 vCPUs (AMD EPYC).", "r²SCAN+rVV10 relaxation of a slab in our DFT code, 5 runs (112 to 252 atoms): 148 to 3,721 s each on 16 vCPUs (AMD EPYC, Intel Xeon).", "r²SCAN+rVV10 single point of a slab in our DFT code, 5 runs (112 to 252 atoms): 66 to 544 s each on 16 vCPUs (AMD EPYC, Intel Xeon)."]}